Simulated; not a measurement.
{"formula": "Sc3Mg2Al", "space_group": "P-3m1", "property": "plasma frequency and Fermi velocity", "method": {"name": "r²SCAN", "program": "The DFT code and BoltzTraP2 26.3.1", "known_error": "In our tests on 28 metals, its plasma frequencies missed the measured ones by 13% in the median and were mostly too high, most of all in the magnets Fe and FeSn, at 1.7 and 2.6 times the measured."}, "notes": ["BoltzTraP2 interpolated the bands from 1238 irreducible k-points. The sums over the Fermi surface are at 300 K, without spin–orbit coupling. The plasma frequency is Drude's, unscreened. All electrons are taken to have one mean free path λ, which isn't calculated. Correlations that make electrons heavier are left out."], "values": {"plasma_frequency_eV": 3.69, "rms_fermi_velocity_1e5_m_per_s": 3.64, "resistivity_times_mean_free_path_1e-16_ohm_m2": 14.1}, "structure": {"cell": {"a": 4.96, "c": 6.09}, "sites": [["Sc", "1a", 0, 0, 0], ["Sc", "2d", "1/3", "2/3", 0.3422], ["Mg", "2d", "1/3", "2/3", 0.8419], ["Al", "1b", 0, 0, 0.5]], "relaxed_in": "r²SCAN", "starting_structure": "a guess, made by putting other elements into a known structure and scaling its cell"}, "ground_state": {"method": "r²SCAN", "program": "dft", "energy_above_hull_meV_per_atom": 12, "magnetic_order": "none"}, "notes_on_the_results": {"notes": ["On their own k-mesh, these sums have 0.85 states per eV and atom at the Fermi level.", "The resistivity times λ is 14.2 × 10⁻¹⁶ Ω m² in the ab plane and 13.9 along c, with a harmonic mean of 14.1."]}, "run_times": {"this_property": ["r²SCAN single point with band energies, 2 runs (6 atoms, 448 k-points): 9 s (bands at 94 k-points) and 10 s (bands at 181 k-points) on 4 vCPUs (AMD EPYC).", "r²SCAN single point with band energies, 5 runs (6 atoms, 448 k-points): from 5 s (bands at 423 k-points) to 12 s (bands at 1,238 k-points) on 16 vCPUs (AMD EPYC), summing to 39 s.", "BoltzTraP2, band interpolation and Boltzmann transport, 4 runs (6 atoms, 5 bands): from 4 s (94 irreducible k-points) to 10 s (1,238 irreducible k-points) on 4 vCPUs (AMD EPYC), summing to 25 s.", "Together these used 13 vCPU-minutes."]}}